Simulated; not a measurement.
{"formula": "Sc3Rh2Ge3", "space_group": "Cmcm", "property": "orbital make-up of the electronic states", "method": {"name": "r²SCAN, with Löwdin's projections of the states", "program": "our DFT code", "known_error": "In our tests on 61 crystals, our DFT code and VASP agreed within 0.05 eV on a centre and 1 point on a share nine times in ten, but another choice of orbitals often changes a share by 10 to 60% of itself, and typically moves a centre by 0.1 eV, or by 0.3 for an early metal's d and 0.7 for a metal's p."}, "notes": ["Our DFT code projects the states on free atoms' orbitals, made orthogonal by Löwdin's method, and our own script averages over energy, so counts and shares are approximate.", "A shell's centre is the mean energy of the middle 80% of its filled states, over all its element's atoms, and its marks are the means around their 10% and 90% points. Its count includes its share of the bonds, so a formally empty shell has one too.", "Energies are from the Fermi level, and states are counted down to −12 eV, or −17 for Sc 3d, Ge 4s and Ge 4p. A shell may have gaps between its marks, so its centre is a mean and needn't be a level. Weight in a distant band can pull a mark far out, and the centre too.", "Densities of states are of both spins, and are converged to about 5%, except beside narrow peaks and in dips. Those at the Fermi level are averaged over about 0.1 eV, so beside a steep edge they take in its tail.", "The rest of the states lies in shells that aren't named, such as most elements' outer s, or in no orbital, as between the atoms. Most metals' empty p shells aren't projected on, so their neighbours' counts and shares take in part of that weight.", "The d shell of Sc is wide enough to take in part of the neighbours' states, so its weight in the filled states and at the Fermi level can be too high."], "structure": {"cell": {"a": 4.083, "b": 10.357, "c": 13.265}, "sites": [["Sc", "4c", 0, 0.1576, 0.25], ["Sc", "8f", 0, 0.4224, 0.1123], ["Rh", "8f", 0, 0.2812, 0.5888], ["Ge", "4c", 0, 0.8552, 0.25], ["Ge", "8f", 0, 0.1078, 0.044]], "relaxed_in": "r²SCAN", "starting_structure": "a guess, made by putting other elements into a structure that a learned potential had relaxed, and scaling its cell"}, "values": {"filled_shells": {"Sc 3d": {"electrons_per_atom": 1.8, "centre_eV": -2.03, "lower_mark_eV": -6.1, "upper_mark_eV": -0.3}, "Rh 4d": {"electrons_per_atom": 8.4, "centre_eV": -2.87, "lower_mark_eV": -4.7, "upper_mark_eV": -1.1}, "Ge 4s": {"electrons_per_atom": 1.4, "centre_eV": -9.19, "lower_mark_eV": -11.0, "upper_mark_eV": -5.0}, "Ge 4p": {"electrons_per_atom": 3.1, "centre_eV": -3.26, "lower_mark_eV": -5.7, "upper_mark_eV": -0.8}}, "states_at_the_fermi_level_per_eV_per_atom": 0.46, "mean_states_per_eV_per_atom_in_ranges_from_the_fermi_level": {"−1.5 to 0 eV": 0.61, "−0.3 to 0 eV": 0.54, "0 to 0.3 eV": 0.4, "0 to 1.5 eV": 0.55}, "shares_at_the_fermi_level_percent": {"Sc 3d": 44, "Rh 4d": 29, "Ge 4p": 22, "Ge 4s": 1, "the rest": 5}, "states_at_the_fermi_level_per_eV_per_atom_of_its_element": {"Sc 3d": 0.53, "Rh 4d": 0.53, "Ge 4s": 0.013, "Ge 4p": 0.27}}, "ground_state": {"method": "r²SCAN", "program": "our DFT code", "energy_above_hull_meV_per_atom": 30, "magnetic_order": "none"}, "notes_on_the_results": {"notes": ["Within 1.5 eV of the Fermi level the density of states, per eV and atom and averaged over about 0.1 eV, is highest (0.82) at −1.00 eV. Within 1.5 eV of the Fermi level it is lowest (0.37) at −0.55 eV."]}, "run_times": {"this_property": ["Our DFT code, r²SCAN single point with density of states (16 atoms, 243 k-points, 1,445-point k-mesh for the density of states): 53 s on 16 vCPUs (AMD EPYC)."]}}